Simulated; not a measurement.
{"material": "P6/mmm SrPd₅(0001) on P-3m1 TiS₂(0001)", "family": "metals on semiconductors and insulators", "design": {"substrate": "TiS2", "film": "SrPd5", "fit": 1}, "method": "One abrupt interface between two stoichiometric slabs in vacuum, at 0 K, with the film strained to the substrate. Indices are on the axes of each space group's standard setting. Each crystal was relaxed beforehand in r²SCAN+rVV10 in VASP. The learned potential PET-MAD ranked its faces and endings, and with D3 chose the arrangement, and but for magnetic metals and some other magnets set the film's thinning and inner displacements and each slab's far face, which DFT holds as they are. r²SCAN+rVV10 in our DFT code (PAW, 480 eV, dipole correction) relaxed up to 6 Å on each side of the interface, and the same atoms of each slab alone, for up to three pairs of endings. The values are those of the pair with the highest work of separation less the cost of its two cuts, which is the potential's less what the bare slabs gain in DFT. Band edges are those of the unstrained bulk crystals in HSE06, plus any spin–orbit shift from r²SCAN in VASP, lined up by the atoms' potentials in each slab's middle, and followed to the interface along any field there.", "check_against_measurements": {"summary": "The barriers were compared with published measurements on 249 pairs, whatever face was measured and with a pair's two barriers related by its measured gap, and were 0.45 eV off for electrons and 0.53 for holes (root mean square), with the largest misses on wide gaps. Their differences between two substrates under one metal beat predicting none, though for electrons only narrowly without the gaps of over 5 eV, but those between two metals on one substrate didn't: they were 0.44 eV off against 0.38, though 70% of those measured at 0.2 eV or more had the right sign. The works were compared with those of 62 pairs, mostly from liquid drops on ceramics or glass and then raised by 28% (the median by which the solid metals' calculated surface energies exceed their liquids' measured surface tensions), and were 0.76 J/m² too high on average, most of all on nitrides, SiC and diamond, and their differences were worse than predicting none (1.04 against 0.54 J/m²). The dipole is unchecked. Where two metals' barriers were calculated to differ by 0.65 eV or more, the measured difference was typically a third of that, so a ranking of metals is the calculation's, and may not hold in real contacts. The 25 electron barriers that were calculated at 0.6 eV or less, with 1.5 eV or more for holes, were 0.5 eV too low on average. About a fifth of the library was added after this comparison: most of its magnets, ordered alloys and semimetals, every crystal of over 24 atoms, and those with Pr, Nd or a noble gas. Eleven electron barriers with those metals, seven of them Cr's, were then 0.77 eV off, or 0.43 without Cr on BN, which was 2.2 eV too low. Three more were stopped unfinished.", "properties": {"electron barrier": {"bar": "missed, with an error in a change of substrate of 0.63 eV, against a bar of 0.40 and 1.31 for predicting no change", "least_change_taken_as_resolved": "0.65 eV"}, "hole barrier": {"bar": "missed, with an error in a change of substrate of 0.80 eV, against a bar of 0.40 and 1.71 for predicting no change", "least_change_taken_as_resolved": "0.8 eV"}}, "failed": {"a barrier's change between two metals on one substrate": "an error of 0.44 eV, against a bar of 0.40 and 0.38 for predicting no change", "work of separation": "an error in a change of 1.04 J/m², against a bar of 0.45 and 0.54 for predicting no change"}}, "known_limit": "Against measurements of liquid metals on crystals with a gap, this method's works of separation did worse than predicting no change. They are those of ideal, clean faces, and can be many times the measured ones, above all on diamond, SiC and nitrides.", "warnings": ["Nothing tests how far the two crystals would react in time, or whether this interface could be grown. Other faces, endings or oxygen contents can give very different values."], "caution": "Some of these results are doubtful; see the notes after them.", "substrate": {"formula": "TiS2", "space_group": "P-3m1", "lattice_lengths_A": [3.412, 3.412, 5.724], "face": "(0001)", "cells_in_the_ending": 1, "outer_planes_before_relaxing": "S, Ti at 1.4 Å, S at 2.8 Å", "on_the_relaxed_bare_face": "each element's outermost atom lies at a depth of 0.0 Å for S and 1.4 Å for Ti", "hse06_gap_eV": 0.61, "r2scan_rvv10_gap_without_spin_orbit_coupling_eV": 0.12, "spin_orbit_coupling_included": false, "bare_ionisation_energy_eV": 6.28, "bare_electron_affinity_eV": 5.67}, "film": {"formula": "SrPd5", "space_group": "P6/mmm", "lattice_lengths_A": [5.387, 5.387, 4.39], "face": "(0001)", "cells_in_the_ending": 1, "outer_planes_before_relaxing": "SrPd₂, Pd₃ at 2.2 Å", "on_the_relaxed_bare_face": "each element's outermost atom lies at a depth of 0.0 Å for Pd and 0.3 Å for Sr", "note": "The lattice lengths are the unstrained crystal's, and the bare levels the strained film's.", "bare_work_function_eV": 4.04}, "fit": "3 cells of SrPd₅(0001) on 7 of TiS₂(0001), with [01-10] along [5-4-10], in 70.6 Å² and 138 atoms; the film is strained by −3.2% and −3.2% in the plane and +2.9% along its normal", "values": {"electron_barrier_eV": 0.25, "hole_barrier_eV": 0.36, "work_of_separation_J_per_m2": 1.99, "shortest_distance_across_A": 2.35, "interface_dipole_eV": -1.88}, "standard_errors": {"electron_barrier_eV": 0.2, "hole_barrier_eV": 0.2, "interface_dipole_eV": 0.2}, "definitions": {"electron_barrier_eV": "The substrate's conduction edge less the Fermi level.", "hole_barrier_eV": "The Fermi level less the substrate's valence edge.", "work_of_separation_J_per_m2": "The energy to part the interface into two relaxed slabs, with the film still strained.", "shortest_distance_across_A": "The shortest distance between an atom of the substrate and one of the film.", "interface_dipole_eV": "How far joining raises the film's levels against the substrate's, from where a common vacuum level puts them.", "standard_errors": "Rough allowances for tied endings, a field in a slab, charge in r²SCAN's bands or a semimetal's gap on the k-mesh. They aren't statistical, and leave out the method's own error."}, "search": ["the learned potential PET-MAD, with D3's dispersion, relaxed 32 placings of 2 pairs of endings, and has a work of separation of 2.16 J/m² for this one", "TiS₂ ends, before relaxing and in one cell of its face, in S, Ti at 1.4 Å, S at 2.8 Å", "SrPd₅ ends, before relaxing and in one cell of its face, in SrPd₂, Pd₃ at 2.2 Å"], "other_endings": ["in the same DFT with SrPd₅ ending in Pd₃, SrPd₂ at 2.2 Å, which ranks 0.17 J/m² behind: electron barrier 0.28 eV, hole barrier 0.33 eV, dipole −0.83 eV and work of separation 1.80 J/m², with a bare work function of 5.11 eV for SrPd₅ and Pd–S nearest across (its joined cell's furthest atom, of Pd, moved 1.12 Å; less sure, for charge in r²SCAN's own bands)"], "bonding": "shortest distance across 2.35 Å (Pd–S, the film's atom first); contacts within 1.17 times their covalent radii and 0.7 Å of both atoms' shortest: Pd–S 8.5 per nm² at 2.35–2.36 Å, Sr–S 1.4 per nm² at 2.88 Å", "structure": {"cell_A": [[-1.706, 8.865, 0.0], [-6.824, -5.91, 0.0], [0.0, 0.0, 48.0]], "symbols": "S Ti S S Ti S S Ti S S Ti S S Ti S S Ti S S Ti S S Ti S S Ti S S Ti S S Ti S S Ti S S Ti S S Ti S S Ti S S Ti S S Ti S S Ti S S Ti S S Ti S S Ti S S Ti S S Ti S S Ti S S Ti S S Ti S S Ti S S Ti S Pd Pd Pd Sr Pd Pd Pd Pd Pd Sr Pd Pd Pd Pd Pd Sr Pd Pd Pd Pd Pd Sr Pd Pd Pd Pd Pd Sr Pd Pd Pd Pd Pd Sr Pd Pd Pd Pd Pd Sr Pd Pd Pd Pd Pd Sr Pd Pd Pd Pd Pd Sr Pd Pd", "substrate_atoms": 84, "positions_from_the_learned_potential_A": [[-3.41, -1.98, 7.32], [-5.12, -2.97, 8.73], [-5.12, -0.99, 10.14], [-3.41, -1.97, 13.05], [-5.12, -2.96, 14.45], [-5.12, -0.98, 15.86], [-3.41, -1.97, 18.77], [-5.12, -2.96, 20.18], [-5.12, -0.98, 21.58], [-3.44, -1.94, 24.51], [-5.12, -2.95, 25.93], [-5.16, -0.95, 27.35], [-5.12, 0.98, 7.32], [-6.83, -0.01, 8.73], [-6.83, 1.97, 10.14], [-5.12, 0.98, 13.05], [-6.82, -0.0, 14.45], [-6.82, 1.97, 15.86], [-5.12, 0.98, 18.77], [-6.82, -0.0, 20.18], [-6.82, 1.97, 21.58], [-5.08, 1.01, 24.51], [-6.82, 0.0, 25.79], [-6.81, 1.93, 27.34], [-1.71, 0.98, 7.32], [-3.42, -0.01, 8.73], [-3.41, 1.97, 10.14], [-1.71, 0.98, 13.05], [-3.41, -0.0, 14.45], [-3.41, 1.97, 15.86], [-1.71, 0.98, 18.77], [-3.41, -0.0, 20.18], [-3.41, 1.97, 21.58], [-1.7, 0.94, 24.51], [-3.41, 0.01, 25.93], [-3.36, 2.0, 27.36], [-3.41, 3.93, 7.32], [-5.12, 2.94, 8.73], [-5.12, 4.92, 10.14], [-3.41, 3.94, 13.05], [-5.12, 2.96, 14.45], [-5.12, 4.93, 15.86], [-3.41, 3.94, 18.77], [-5.12, 2.96, 20.18], [-5.12, 4.93, 21.58], [-3.44, 3.93, 24.45], [-5.11, 2.97, 25.92], [-5.07, 4.96, 27.35], [-6.83, 3.93, 7.32], [-1.71, 8.85, 8.73], [-6.83, -3.94, 10.14], [-6.82, 3.94, 13.05], [0.0, 0.0, 14.45], [-6.82, -3.94, 15.86], [-6.82, 3.94, 18.77], [0.0, 0.0, 20.18], [-6.82, -3.94, 21.58], [-6.82, 3.94, 24.55], [-8.52, 2.95, 25.93], [-6.87, -3.92, 27.34], [-6.83, -1.98, 7.32], [-1.71, 2.94, 8.73], [-1.71, 4.92, 10.14], [-6.82, -1.97, 13.05], [-1.71, 2.96, 14.45], [-1.71, 4.93, 15.86], [-6.82, -1.97, 18.77], [-1.71, 2.96, 20.18], [-1.71, 4.93, 21.58], [-6.79, -1.99, 24.45], [-1.7, 2.95, 25.79], [-1.7, 4.93, 27.17], [-1.71, 6.89, 7.32], [-3.42, 5.9, 8.73], [-1.71, -0.99, 10.14], [-1.71, 6.9, 13.05], [-3.41, 5.91, 14.45], [-1.71, -0.98, 15.86], [-1.71, 6.9, 18.77], [-3.41, 5.91, 20.18], [-1.71, -0.98, 21.58], [-1.7, 6.94, 24.46], [-3.41, 5.91, 25.79], [-1.71, -1.03, 27.36], [-5.96, -0.46, 40.68], [-2.55, 2.49, 40.68], [-5.11, 2.0, 40.68], [-6.81, 3.97, 38.48], [-3.97, 2.98, 38.42], [-6.24, 1.02, 38.42], [-5.96, -0.47, 36.19], [-2.55, 2.49, 36.19], [-5.11, 2.0, 36.19], [-6.81, 3.97, 34.03], [-3.98, 2.99, 33.95], [-6.24, 1.01, 33.95], [-5.95, -0.45, 31.71], [-2.55, 2.47, 31.71], [-5.11, 2.0, 31.71], [-6.81, 3.97, 29.74], [-3.96, 2.98, 29.4], [-6.3, 0.99, 29.42], [-0.84, 0.52, 40.68], [-4.26, -2.44, 40.68], [-6.82, -2.92, 40.68], [-1.69, 4.95, 38.48], [-5.67, -1.94, 38.42], [-1.12, 2.0, 38.42], [-0.84, 0.52, 36.19], [-4.26, -2.44, 36.19], [-6.81, -2.93, 36.19], [-1.7, 4.95, 34.04], [-5.67, -1.95, 33.95], [-1.13, 2.0, 33.95], [-0.84, 0.52, 31.7], [-4.25, -2.44, 31.7], [-6.79, -2.94, 31.71], [-1.69, 4.95, 30.02], [-5.69, -1.93, 29.41], [-1.13, 2.06, 29.42], [-4.25, 4.46, 40.68], [-7.67, 1.5, 40.68], [-3.4, 6.93, 40.68], [-3.4, 0.03, 38.48], [-2.26, 7.91, 38.42], [-4.54, 5.94, 38.42], [-4.26, 4.46, 36.19], [-7.67, 1.5, 36.19], [-3.4, 6.92, 36.19], [-3.4, 0.03, 34.02], [-2.27, 7.91, 33.95], [-4.54, 5.94, 33.94], [-4.28, 4.45, 31.7], [-7.67, 1.53, 31.71], [-3.42, 6.93, 31.7], [-3.4, 0.03, 29.77], [-2.27, 7.9, 29.4], [-4.48, 5.91, 29.41]], "relaxed_positions_A": [[-3.41, -1.98, 7.32], [-5.12, -2.97, 8.73], [-5.12, -0.99, 10.14], [-3.41, -1.97, 13.05], [-5.12, -2.96, 14.45], [-5.12, -0.98, 15.86], [-3.41, -1.97, 18.77], [-5.12, -2.96, 20.18], [-5.12, -0.98, 21.58], [-3.43, -1.94, 24.49], [-5.11, -2.93, 25.89], [-5.14, -0.96, 27.34], [-5.12, 0.98, 7.32], [-6.83, -0.01, 8.73], [-6.83, 1.97, 10.14], [-5.12, 0.98, 13.05], [-6.82, 0.0, 14.45], [-6.82, 1.97, 15.86], [-5.12, 0.98, 18.77], [-6.82, 0.0, 20.18], [-6.82, 1.97, 21.58], [-5.08, 1.01, 24.49], [-6.82, 0.02, 25.79], [-6.81, 1.93, 27.34], [-1.71, 0.98, 7.32], [-3.42, -0.01, 8.73], [-3.41, 1.97, 10.14], [-1.71, 0.98, 13.05], [-3.41, 0.0, 14.45], [-3.41, 1.97, 15.86], [-1.71, 0.98, 18.77], [-3.41, 0.0, 20.18], [-3.41, 1.97, 21.58], [-1.71, 0.96, 24.48], [-3.41, 0.01, 25.91], [-3.36, 2.0, 27.34], [-3.41, 3.93, 7.32], [-5.12, 2.94, 8.73], [-5.12, 4.92, 10.14], [-3.41, 3.94, 13.05], [-5.12, 2.96, 14.45], [-5.12, 4.93, 15.86], [-3.41, 3.94, 18.77], [-5.12, 2.96, 20.18], [-5.12, 4.93, 21.58], [-3.43, 3.93, 24.45], [-5.11, 2.95, 25.9], [-5.08, 4.97, 27.34], [-6.83, 3.93, 7.32], [-1.71, 8.85, 8.73], [-6.83, -3.94, 10.14], [-6.82, 3.94, 13.05], [0.0, 0.0, 14.45], [-6.82, -3.94, 15.86], [-6.82, 3.94, 18.77], [0.0, 0.0, 20.18], [-6.82, -3.94, 21.58], [-6.81, 3.95, 24.54], [-8.54, 2.96, 25.88], [-6.87, -3.92, 27.33], [-6.83, -1.98, 7.32], [-1.71, 2.94, 8.73], [-1.71, 4.92, 10.14], [-6.82, -1.97, 13.05], [-1.71, 2.96, 14.45], [-1.71, 4.93, 15.86], [-6.82, -1.97, 18.77], [-1.71, 2.96, 20.18], [-1.71, 4.93, 21.58], [-6.79, -1.97, 24.45], [-1.7, 2.96, 25.79], [-1.7, 4.93, 27.18], [-1.71, 6.89, 7.32], [-3.42, 5.9, 8.73], [-1.71, -0.99, 10.14], [-1.71, 6.9, 13.05], [-3.41, 5.91, 14.45], [-1.71, -0.98, 15.86], [-1.71, 6.9, 18.77], [-3.41, 5.91, 20.18], [-1.71, -0.98, 21.58], [-1.71, 6.93, 24.45], [-3.42, 5.91, 25.8], [-1.69, -1.01, 27.34], [-5.96, -0.47, 40.72], [-2.55, 2.48, 40.72], [-5.11, 2.0, 40.72], [-6.81, 3.97, 38.52], [-3.97, 2.98, 38.46], [-6.24, 1.01, 38.46], [-5.96, -0.47, 36.23], [-2.55, 2.49, 36.23], [-5.11, 1.99, 36.23], [-6.82, 3.96, 34.05], [-3.99, 2.98, 33.98], [-6.24, 1.0, 33.98], [-5.94, -0.46, 31.74], [-2.55, 2.46, 31.74], [-5.11, 2.0, 31.72], [-6.82, 3.96, 29.75], [-3.94, 2.96, 29.41], [-6.32, 0.99, 29.43], [-0.84, 0.52, 40.72], [-4.26, -2.44, 40.72], [-6.82, -2.93, 40.72], [-1.69, 4.95, 38.52], [-5.67, -1.94, 38.46], [-1.13, 2.0, 38.46], [-0.85, 0.52, 36.23], [-4.26, -2.44, 36.23], [-6.82, -2.93, 36.23], [-1.7, 4.95, 34.09], [-5.68, -1.96, 33.98], [-1.13, 1.99, 33.98], [-0.84, 0.52, 31.72], [-4.26, -2.45, 31.72], [-6.79, -2.94, 31.74], [-1.7, 4.95, 30.06], [-5.69, -1.9, 29.42], [-1.11, 2.07, 29.42], [-4.25, 4.46, 40.72], [-7.67, 1.5, 40.72], [-3.41, 6.92, 40.72], [-3.4, 0.03, 38.52], [-2.26, 7.91, 38.46], [-4.54, 5.94, 38.46], [-4.26, 4.46, 36.23], [-7.67, 1.5, 36.23], [-3.4, 6.92, 36.23], [-3.41, 0.02, 34.04], [-2.27, 7.92, 33.98], [-4.53, 5.94, 33.98], [-4.28, 4.44, 31.74], [-7.67, 1.53, 31.74], [-3.42, 6.93, 31.74], [-3.4, 0.02, 29.8], [-2.3, 7.87, 29.42], [-4.47, 5.88, 29.42]], "largest_force_eV_per_A": 0.014}, "notes_on_the_results": {"warnings": ["The Fermi level has reached r²SCAN's own conduction band, whose carriers hold it back, so the barriers are less sure. The edges are read just behind the relaxed atoms."]}, "run_times": ["structure search with the learned potential PET-MAD and D3 (138 atoms): 154 s on 16 vCPUs (AMD EPYC).", "r²SCAN+rVV10 potentials and edges of a bulk crystal in our DFT code (3 atoms): 9 s on 16 vCPUs (Intel Xeon).", "HSE06 band edges of a bulk crystal in our DFT code (3 atoms): 12 s on 16 vCPUs (Intel Xeon).", "r²SCAN+rVV10 relaxation of a slab in our DFT code, 5 runs (54 to 138 atoms): 25 to 442 s each on 16 vCPUs (AMD EPYC).", "r²SCAN+rVV10 single point of a slab in our DFT code, 5 runs (54 to 138 atoms): 54 to 545 s each on 16 vCPUs (AMD EPYC)."]}